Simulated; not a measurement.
{"material": "R-3m GeSb₂Te₄(0001) on Cmc2₁ Rb₂S₃(110)", "family": "junctions of semiconductors and insulators", "design": {"substrate": "Rb2S3", "film": "GeSb2Te4", "fit": 1}, "method": "One abrupt interface between two stoichiometric slabs in vacuum, at 0 K, with the film strained to the substrate. Indices are on the axes of each space group's standard setting. Each crystal was relaxed beforehand in r²SCAN+rVV10 in VASP. The learned potential PET-MAD ranked its faces and endings, and with D3 chose the arrangement, and but for magnetic metals and some other magnets set the film's thinning and inner displacements and each slab's far face, which DFT holds as they are. r²SCAN+rVV10 in our DFT code (PAW, 480 eV, dipole correction) relaxed up to 6 Å on each side of the interface, and the same atoms of each slab alone, for up to three pairs of endings. The values are those of the pair with the highest work of separation less the cost of its two cuts, which is the potential's less what the bare slabs gain in DFT. Band edges are those of the unstrained bulk crystals in HSE06, plus any spin–orbit shift, lined up by the atoms' potentials in each slab's middle, and followed to the interface along any field there. The spin–orbit shifts of GeSb₂Te₄ are HSE06's own, on that build. They're how far the whole zone's edges move, against the mean potential, when the coupling is turned on. The spin–orbit shifts of Rb₂S₃ are from r²SCAN in VASP.", "check_against_measurements": {"summary": "The valence offsets were compared with published measurements on 103 pairs, whatever face was measured, and the conduction offsets on 40, many of them derived from measured gaps. They were 0.91 and 0.93 eV off (root mean square). Half of the valence offsets were within 0.38 eV, but 19 missed by over 1 eV, and the worst by 3.9 eV. Sorted afterwards, those with a face that is said to be made neutral by a partly filled plane, or with a warning of a field, did no better than predicting no change, and those with a gap of over 6 eV were about 1.2 eV off. The work and the dipole are unchecked. About a fifth of the library was added after this comparison: most of its magnets, ordered alloys and semimetals, every crystal of over 24 atoms, and those with Pr, Nd or a noble gas.", "properties": {"valence offset": {"bar": "missed, with a mean error in a change of 0.92 eV, against a bar of 0.35 and 1.76 for predicting no change", "least_change_taken_as_resolved": "0.95 eV"}, "conduction offset": {"bar": "missed, with a mean error in a change of 0.70 eV, against a bar of 0.35 and 1.42 for predicting no change", "least_change_taken_as_resolved": "0.95 eV"}}}, "known_limit": "Our DFT code often warns that a k-mesh, which is shifted off Γ, lacks the crystal's symmetry. For 107 bulk crystals with that warning, the HSE06 gaps were within 0.1 eV of VASP's. Its effect on the slabs is untested.", "warnings": ["GeSb₂Te₄ is a small ordered cell, which stands for a crystal whose mixed atoms are usually disordered. Its gap and band edges may differ from a random one's by a few tenths of an eV.", "Nothing tests how far the two crystals would react in time, or whether this interface could be grown. Other faces, endings or oxygen contents can give very different values."], "caution": "Some of these results are doubtful; see the notes after them.", "substrate": {"formula": "Rb2S3", "space_group": "Cmc2_1", "lattice_lengths_A": [7.463, 10.368, 7.638], "face": "(110)", "cells_in_the_ending": 1, "outer_planes_before_relaxing": "RbS, S at 1.3 Å, RbS at 2.1 Å, RbS at 3.1 Å", "on_the_relaxed_bare_face": "each element's outermost atom lies at a depth of 0.0 Å for S and 0.0 Å for Rb", "hse06_gap_eV": 2.4, "r2scan_rvv10_gap_without_spin_orbit_coupling_eV": 1.59, "spin_orbit_coupling_included": true, "bare_ionisation_energy_eV": 4.1, "bare_electron_affinity_eV": 1.7}, "film": {"formula": "GeSb2Te4", "space_group": "R-3m", "lattice_lengths_A": [4.26, 4.26, 41.25], "face": "(0001)", "cells_in_the_ending": 1, "outer_planes_before_relaxing": "Te, Sb at 1.7 Å", "on_the_relaxed_bare_face": "each element's outermost atom lies at a depth of 0.0 Å for Te, 1.7 Å for Sb and 5.3 Å for Ge", "note": "The lattice lengths are the unstrained crystal's, and the bare levels the strained film's.", "hse06_gap_eV": 0.12, "r2scan_rvv10_gap_without_spin_orbit_coupling_eV": 0.31, "spin_orbit_coupling_included": true, "bare_ionisation_energy_eV": 4.66, "bare_electron_affinity_eV": 4.54}, "fit": "6 cells of GeSb₂Te₄(0001) on 2 of Rb₂S₃(110), with [10-10] along [001], in 97.6 Å² and 144 atoms; the film is strained by +3.5% and +0.0% in the plane and −1.9% along its normal", "values": {"valence_offset_eV": 0.3, "conduction_offset_eV": -1.97, "work_of_separation_J_per_m2": 0.22, "shortest_distance_across_A": 3.41, "interface_dipole_eV": 0.86, "alignment": "straddling (type I), with the lower conduction edge in GeSb₂Te₄ and the higher valence edge in GeSb₂Te₄"}, "standard_errors": {}, "definitions": {"valence_offset_eV": "The film's valence edge less the substrate's.", "conduction_offset_eV": "The film's conduction edge less the substrate's.", "work_of_separation_J_per_m2": "The energy to part the interface into two relaxed slabs, with the film still strained.", "shortest_distance_across_A": "The shortest distance between an atom of the substrate and one of the film.", "interface_dipole_eV": "How far joining raises the film's levels against the substrate's, from where a common vacuum level puts them."}, "search": ["the learned potential PET-MAD, with D3's dispersion, relaxed 32 placings, and has a work of separation of 0.27 J/m² for this one", "Rb₂S₃ ends, before relaxing and in one cell of its face, in RbS, S at 1.3 Å, RbS at 2.1 Å, RbS at 3.1 Å", "GeSb₂Te₄ ends, before relaxing and in one cell of its face, in Te, Sb at 1.7 Å"], "other_endings": [], "bonding": "shortest distance across 3.41 Å (Te–S, the film's atom first); contacts within 1.17 times their covalent radii and 0.7 Å of both atoms' shortest: Te–Rb 5.1 per nm² at 3.60–4.07 Å", "structure": {"cell_A": [[0.0, 7.638, 0.0], [-12.775, 0.0, 0.0], [0.0, 0.0, 57.6]], "symbols": "Rb S S Rb S S Rb S S Rb Rb S S Rb S S Rb S S Rb Rb S S Rb S S Rb S S Rb Rb S S Rb S S Rb S S Rb Rb S S Rb S S Rb S S Rb Rb S S Rb S S Rb S S Rb Te Sb Te Ge Te Sb Te Te Sb Te Ge Te Sb Te Te Sb Te Ge Te Sb Te Te Sb Te Ge Te Sb Te Te Sb Te Ge Te Sb Te Te Sb Te Ge Te Sb Te Te Sb Te Ge Te Sb Te Te Sb Te Ge Te Sb Te Te Sb Te Ge Te Sb Te Te Sb Te Ge Te Sb Te Te Sb Te Ge Te Sb Te Te Sb Te Ge Te Sb Te", "substrate_atoms": 60, "positions_from_the_learned_potential_A": [[-5.64, 0.17, 6.85], [-2.44, 0.98, 6.81], [-3.54, 2.27, 8.01], [-2.74, 5.79, 8.64], [-5.92, 5.08, 8.87], [-4.14, 1.22, 9.71], [-0.93, 2.1, 9.85], [-0.11, 6.23, 10.52], [-1.46, 5.06, 11.61], [-4.66, 3.84, 11.88], [-3.45, 0.02, 12.74], [-0.24, 1.25, 13.0], [-1.58, 2.42, 14.09], [-0.73, 5.95, 14.71], [-3.9, 5.07, 14.97], [-2.19, 1.25, 15.71], [-5.35, 2.13, 15.97], [-4.5, 6.24, 16.59], [-5.85, 5.07, 17.68], [-2.63, 3.84, 17.94], [-1.43, 0.05, 18.83], [-4.6, 1.25, 19.08], [-5.97, 2.42, 20.14], [-5.19, 5.91, 20.8], [-1.93, 5.09, 20.96], [-0.23, 1.31, 21.78], [-3.44, 1.89, 22.24], [-2.62, 6.13, 22.62], [-3.83, 4.84, 23.68], [-0.46, 4.15, 23.83], [-12.03, 0.17, 6.85], [-8.83, 0.98, 6.81], [-9.93, 2.27, 8.01], [-9.12, 5.79, 8.64], [-12.31, 5.08, 8.87], [-10.53, 1.22, 9.71], [-7.32, 2.1, 9.85], [-6.5, 6.23, 10.52], [-7.85, 5.06, 11.61], [-11.04, 3.84, 11.88], [-9.84, 0.02, 12.74], [-6.62, 1.25, 13.0], [-7.97, 2.42, 14.09], [-7.12, 5.95, 14.71], [-10.28, 5.07, 14.97], [-8.57, 1.25, 15.71], [-11.74, 2.13, 15.97], [-10.89, 6.24, 16.59], [-12.23, 5.07, 17.68], [-9.02, 3.84, 17.94], [-7.84, 0.03, 18.8], [-11.0, 1.28, 19.1], [-12.36, 2.46, 20.17], [-11.51, 5.97, 20.83], [-8.32, 5.0, 20.9], [-6.65, 1.24, 21.7], [-9.83, 1.95, 22.24], [-8.81, 6.15, 22.56], [-10.04, 5.0, 23.75], [-6.94, 3.85, 23.89], [-9.33, 7.61, 50.79], [-11.46, 6.32, 49.12], [-9.33, 5.01, 47.14], [-9.33, 7.52, 45.51], [-11.46, 6.23, 43.85], [-11.46, 1.13, 41.87], [-9.33, 7.47, 40.21], [-11.46, 6.27, 37.33], [-9.33, 4.99, 35.67], [-9.33, 7.52, 33.69], [-11.46, 6.24, 32.03], [-11.43, 1.13, 30.41], [-9.34, 7.48, 28.41], [-11.54, 6.15, 26.76], [-0.81, 7.61, 50.79], [-2.94, 6.32, 49.12], [-0.82, 5.01, 47.14], [-0.82, 7.52, 45.51], [-2.95, 6.23, 43.85], [-2.95, 1.13, 41.87], [-0.82, 7.47, 40.21], [-2.95, 6.27, 37.33], [-0.82, 4.99, 35.67], [-0.82, 7.52, 33.69], [-2.95, 6.24, 32.03], [-2.96, 1.13, 30.41], [-0.83, 7.35, 28.46], [-2.88, 6.15, 26.75], [-11.46, 3.79, 50.79], [-0.81, 2.5, 49.12], [-11.46, 1.19, 47.14], [-11.46, 3.7, 45.51], [-0.82, 2.41, 43.85], [-0.82, 4.94, 41.87], [-11.46, 3.66, 40.21], [-0.82, 2.45, 37.33], [-11.46, 1.17, 35.67], [-11.46, 3.7, 33.69], [-0.82, 2.43, 32.03], [-0.81, 4.89, 30.4], [-11.47, 3.62, 28.42], [-0.84, 2.25, 26.81], [-5.07, 7.61, 50.79], [-7.2, 6.32, 49.12], [-5.07, 5.01, 47.14], [-5.08, 7.52, 45.51], [-7.2, 6.23, 43.85], [-7.2, 1.13, 41.87], [-5.08, 7.47, 40.21], [-7.2, 6.27, 37.33], [-5.08, 4.99, 35.67], [-5.08, 7.52, 33.69], [-7.2, 6.24, 32.03], [-7.21, 1.09, 30.36], [-5.05, 7.43, 28.41], [-7.19, 6.18, 26.74], [-2.94, 3.79, 50.79], [-5.07, 2.5, 49.12], [-2.95, 1.19, 47.14], [-2.95, 3.7, 45.51], [-5.08, 2.41, 43.85], [-5.08, 4.94, 41.87], [-2.95, 3.66, 40.21], [-5.07, 2.45, 37.33], [-2.95, 1.17, 35.67], [-2.95, 3.7, 33.69], [-5.08, 2.43, 32.03], [-5.1, 4.92, 30.37], [-2.95, 3.61, 28.41], [-5.03, 2.3, 26.72], [-7.2, 3.79, 50.79], [-9.33, 2.5, 49.12], [-7.2, 1.19, 47.14], [-7.2, 3.7, 45.51], [-9.33, 2.41, 43.85], [-9.33, 4.94, 41.87], [-7.2, 3.66, 40.21], [-9.33, 2.45, 37.33], [-7.2, 1.17, 35.67], [-7.2, 3.7, 33.69], [-9.33, 2.43, 32.03], [-9.32, 4.92, 30.37], [-7.2, 3.64, 28.39], [-9.35, 2.3, 26.68]], "relaxed_positions_A": [[-5.64, 0.17, 6.85], [-2.44, 0.98, 6.81], [-3.54, 2.27, 8.01], [-2.74, 5.79, 8.64], [-5.92, 5.08, 8.87], [-4.14, 1.22, 9.71], [-0.93, 2.1, 9.85], [-0.11, 6.23, 10.52], [-1.46, 5.06, 11.61], [-4.66, 3.84, 11.88], [-3.45, 0.02, 12.74], [-0.24, 1.25, 13.0], [-1.58, 2.42, 14.09], [-0.73, 5.95, 14.71], [-3.9, 5.07, 14.97], [-2.19, 1.25, 15.71], [-5.35, 2.13, 15.97], [-4.5, 6.24, 16.59], [-5.85, 5.07, 17.68], [-2.63, 3.84, 17.94], [-1.42, 0.05, 18.81], [-4.59, 1.25, 19.09], [-5.97, 2.41, 20.15], [-5.2, 5.91, 20.79], [-1.95, 5.08, 20.96], [-0.22, 1.29, 21.8], [-3.43, 1.89, 22.18], [-2.63, 6.14, 22.63], [-3.81, 4.82, 23.72], [-0.45, 4.13, 23.75], [-12.03, 0.17, 6.85], [-8.83, 0.98, 6.81], [-9.93, 2.27, 8.01], [-9.12, 5.79, 8.64], [-12.31, 5.08, 8.87], [-10.53, 1.22, 9.71], [-7.32, 2.1, 9.85], [-6.5, 6.23, 10.52], [-7.85, 5.06, 11.61], [-11.04, 3.84, 11.88], [-9.84, 0.02, 12.74], [-6.62, 1.25, 13.0], [-7.97, 2.42, 14.09], [-7.12, 5.95, 14.71], [-10.28, 5.07, 14.97], [-8.57, 1.25, 15.71], [-11.74, 2.13, 15.97], [-10.89, 6.24, 16.59], [-12.23, 5.07, 17.68], [-9.02, 3.84, 17.94], [-7.84, 0.03, 18.78], [-10.99, 1.28, 19.12], [-12.36, 2.45, 20.19], [-11.52, 5.97, 20.81], [-8.35, 4.99, 20.91], [-6.64, 1.21, 21.72], [-9.81, 1.96, 22.2], [-8.82, 6.15, 22.58], [-10.01, 4.99, 23.81], [-6.92, 3.86, 23.8], [-9.33, 7.6, 50.8], [-11.45, 6.32, 49.14], [-9.33, 5.0, 47.16], [-9.33, 7.51, 45.53], [-11.46, 6.22, 43.86], [-11.46, 1.12, 41.89], [-9.33, 7.47, 40.22], [-11.46, 6.26, 37.35], [-9.33, 4.99, 35.69], [-9.33, 7.51, 33.71], [-11.46, 6.24, 32.04], [-11.43, 1.13, 30.4], [-9.34, 7.48, 28.4], [-11.52, 6.17, 26.74], [-0.81, 7.6, 50.8], [-2.94, 6.32, 49.14], [-0.81, 5.0, 47.16], [-0.81, 7.51, 45.53], [-2.94, 6.22, 43.86], [-2.94, 1.12, 41.89], [-0.81, 7.47, 40.22], [-2.94, 6.26, 37.35], [-0.81, 4.99, 35.69], [-0.81, 7.51, 33.71], [-2.94, 6.24, 32.04], [-2.96, 1.14, 30.41], [-0.83, 7.35, 28.45], [-2.88, 6.16, 26.72], [-11.45, 3.79, 50.8], [-0.81, 2.5, 49.14], [-11.46, 1.18, 47.16], [-11.46, 3.69, 45.53], [-0.81, 2.4, 43.86], [-0.81, 4.94, 41.89], [-11.46, 3.65, 40.22], [-0.81, 2.44, 37.35], [-11.46, 1.17, 35.69], [-11.46, 3.69, 33.71], [-0.81, 2.42, 32.04], [-0.81, 4.9, 30.38], [-11.46, 3.63, 28.41], [-0.83, 2.26, 26.8], [-5.07, 7.6, 50.8], [-7.19, 6.32, 49.14], [-5.07, 5.0, 47.16], [-5.07, 7.51, 45.53], [-7.2, 6.22, 43.86], [-7.2, 1.12, 41.89], [-5.07, 7.47, 40.22], [-7.2, 6.26, 37.35], [-5.07, 4.99, 35.69], [-5.07, 7.51, 33.71], [-7.2, 6.24, 32.04], [-7.2, 1.11, 30.35], [-5.05, 7.43, 28.4], [-7.19, 6.19, 26.73], [-2.94, 3.79, 50.8], [-5.06, 2.5, 49.14], [-2.94, 1.18, 47.16], [-2.94, 3.69, 45.53], [-5.07, 2.4, 43.86], [-5.07, 4.94, 41.89], [-2.94, 3.65, 40.22], [-5.07, 2.44, 37.35], [-2.94, 1.17, 35.69], [-2.94, 3.69, 33.71], [-5.07, 2.42, 32.04], [-5.08, 4.93, 30.36], [-2.94, 3.62, 28.41], [-5.04, 2.32, 26.72], [-7.2, 3.79, 50.8], [-9.32, 2.5, 49.14], [-7.2, 1.18, 47.16], [-7.2, 3.69, 45.53], [-9.33, 2.4, 43.86], [-9.33, 4.94, 41.89], [-7.2, 3.65, 40.22], [-9.33, 2.44, 37.35], [-7.2, 1.17, 35.69], [-7.2, 3.69, 33.71], [-9.33, 2.42, 32.04], [-9.32, 4.92, 30.36], [-7.2, 3.65, 28.39], [-9.34, 2.33, 26.69]], "largest_force_eV_per_A": 0.036}, "notes_on_the_results": {"warnings": ["Spin–orbit coupling may close or invert GeSb₂Te₄'s gap, so its edges may be out by a few tenths of an eV.", "The comparison with measurements had no search of the whole zone, and took every spin–orbit shift from r²SCAN, so it doesn't test how the edges of GeSb₂Te₄ are found here."]}, "run_times": ["structure search with the learned potential PET-MAD and D3 (144 atoms): 194 s on 16 vCPUs (AMD EPYC).", "r²SCAN+rVV10 potentials and edges of a bulk crystal in our DFT code, 2 runs (7 to 10 atoms): 9 to 18 s each on 16 vCPUs (AMD EPYC, Intel Xeon).", "HSE06 band edges of a bulk crystal in our DFT code, 2 runs (7 to 10 atoms): 13 to 31 s each on 16 vCPUs (AMD EPYC).", "r²SCAN+rVV10 relaxation of a slab in our DFT code, 3 runs (60 to 144 atoms): 53 to 617 s each on 16 vCPUs (AMD EPYC, Intel Xeon).", "r²SCAN+rVV10 single point of a slab in our DFT code, 3 runs (60 to 144 atoms): 30 to 669 s each on 16 vCPUs (Intel Xeon).", "HSE06 band edges of Rb₂S₃, at listed points and over the zone, in our DFT code (10 atoms): 16 s on 16 vCPUs (AMD EPYC).", "HSE06 band edges of GeSb₂Te₄, at listed points and over the zone, in our DFT code (7 atoms): 35 s on 16 vCPUs (Intel Xeon).", "HSE06 band edges of GeSb₂Te₄ over the zone, without and with spin–orbit coupling, each started from r²SCAN, in our DFT code (7 atoms): 131 s on 16 vCPUs (Intel Xeon)."]}